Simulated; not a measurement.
{"series": "Single impacts of Ar at 25 eV on amorphous Al₂O₃, along the normal, aimed at point 2 of an evenly scattered sequence", "what_changes": "the surface's ending or coverage, and with it the atoms at the aim", "about": "These values are gathered from the members' own records, and the series may have further members that aren't given here. A pair of members is compared in the methods that have both. The methods disagree on it if two put it in opposite orders, each by more than any stated margin, and it's otherwise too close to tell if one is within that margin. Signs are counted likewise. A percentage is null where the mean size is within the margin. Agreement between methods doesn't show that they're right.", "quantities": [{"quantity": "the share of its energy that the projectile takes away, in %", "methods_and_checks": ["Each value is from one trajectory of a neutral atom into a slab at rest, by Born–Oppenheimer dynamics in VASP in the functional that is named. It hasn't been checked against measurements. The periodic cells are small, which can change what leaves and the damage. Such cells were tested against much larger ones with Ar, on a learned potential. Where either cell lost an atom off its top, both lost as many in about 70%. The counts of broken bonds differed by 28% of their mean. Bonds are judged by distance."], "members": [{"member": "a rearranged form of amorphous Al₂O₃ with F", "note": "In r²SCAN: The Ar is reflected, and keeps 1.51 eV (6.0% of its energy). Nothing else leaves within 261 fs. No bond is left broken or new.", "r²SCAN": 6.0}, {"member": "bare amorphous Al₂O₃", "note": "In r²SCAN: The Ar is reflected, and keeps 2.84 eV (11.4% of its energy). Nothing else leaves within 266 fs. Once relaxed, atoms of the slab that have moved by over 1 Å: 1 Al (it began 1.9 Å beneath the host's top). The furthest move is 1.64 Å. Bonds between its remaining atoms that are broken: 1 Al–O. New ones: 8 Al–O (1.88 to 2.22 Å).", "r²SCAN": 11.4}]}, {"quantity": "the projectile's greatest depth beneath the top layer of Al atoms, in Å", "methods_and_checks": ["Each value is from one trajectory of a neutral atom into a slab at rest, by Born–Oppenheimer dynamics in VASP in the functional that is named. It hasn't been checked against measurements. That layer's height is the one above which the slab at rest has about one such atom per 30 Å²."], "members": [{"member": "a rearranged form of amorphous Al₂O₃ with F", "note": "Its highest Al, which is bonded to 3 O and 1 F, lies 0.9 Å above that layer, and its highest atom of any kind 2.3 Å.", "r²SCAN": -0.52}, {"member": "bare amorphous Al₂O₃", "note": "Its highest Al, which is bonded to 3 O, lies 0.8 Å above that layer, and its highest atom of any kind 1.3 Å.", "r²SCAN": 0.01}]}, {"quantity": "the greatest kinetic energy of any of the slab's atoms, in eV", "methods_and_checks": ["Each value is from one trajectory of a neutral atom into a slab at rest, by Born–Oppenheimer dynamics in VASP in the functional that is named. It hasn't been checked against measurements."], "members": [{"member": "a rearranged form of amorphous Al₂O₃ with F", "r²SCAN": 7.2}, {"member": "bare amorphous Al₂O₃", "r²SCAN": 6.77}]}, {"quantity": "the potential energy at the step with the greatest force on the projectile, in eV", "methods_and_checks": ["Single points in VASP on structures from one r²SCAN trajectory for each member, counted from the slab at rest and the projectile far away. All the methods share those structures, and what an impact leaves is partly chance, so their agreement doesn't make a jump between members a trend. No such energy has been checked against a measurement."], "members": [{"member": "a rearranged form of amorphous Al₂O₃ with F", "r²SCAN": 13.69, "r²SCAN+rVV10": 13.52, "PBEsol": 13.13, "RPBE": 14.47}, {"member": "bare amorphous Al₂O₃", "r²SCAN": 8.65, "r²SCAN+rVV10": 8.48, "PBEsol": 8.16, "RPBE": 9.26}], "agreement": {"margin": 0.2, "all methods": {"on_each_member's_sign": {"agree": 2, "disagree": 0}, "on_each_pair's_order": {"agree": 1, "disagree": 0}}, "r²SCAN+rVV10 against r²SCAN": {"on_each_member's_sign": {"agree": 2, "disagree": 0}, "on_each_pair's_order": {"agree": 1, "disagree": 0}, "mean_difference": -0.17, "mean_absolute_difference_as_percent_of_the_mean_size": 1.5, "mean_absolute_difference_in_changes_between_members_as_percent_of_their_mean_size": 0.0}, "PBEsol against r²SCAN": {"on_each_member's_sign": {"agree": 2, "disagree": 0}, "on_each_pair's_order": {"agree": 1, "disagree": 0}, "mean_difference": -0.525, "mean_absolute_difference_as_percent_of_the_mean_size": 4.7, "mean_absolute_difference_in_changes_between_members_as_percent_of_their_mean_size": 1.4}, "RPBE against r²SCAN": {"on_each_member's_sign": {"agree": 2, "disagree": 0}, "on_each_pair's_order": {"agree": 1, "disagree": 0}, "mean_difference": 0.695, "mean_absolute_difference_as_percent_of_the_mean_size": 6.2, "mean_absolute_difference_in_changes_between_members_as_percent_of_their_mean_size": 3.4}}}]}